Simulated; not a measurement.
{"material": "P4₁2₁2 SiO₂(001) on I4₁/a CaWO₄(101)", "family": "junctions of semiconductors and insulators", "design": {"substrate": "CaWO4", "film": "SiO2 P4_12_12", "fit": 1}, "method": "One abrupt interface between two stoichiometric slabs in vacuum, at 0 K, with the film strained to the substrate. Indices are on the axes of each space group's standard setting. Each crystal was relaxed beforehand in r²SCAN+rVV10 in VASP. The learned potential PET-MAD ranked its faces and endings, and with D3 chose the arrangement, and but for magnetic metals and some other magnets set the film's thinning and inner displacements and each slab's far face, which DFT holds as they are. r²SCAN+rVV10 in our DFT code (PAW, 480 eV, dipole correction) relaxed up to 6 Å on each side of the interface, and the same atoms of each slab alone, for up to three pairs of endings. The values are those of the pair with the highest work of separation less the cost of its two cuts, which is the potential's less what the bare slabs gain in DFT. That pair's bare film is then compared, by its shape, with a table, made once beforehand, of the substrates that this library's calculations relaxed for the same cut of its face. Here the most like of them lies clearly above the lowest in a cell that tiles this one, of those with no more paired anions. So the film is also started from that lowest slab, strained to fit, and relaxed and run in the same way as the search's. It ends 0.91 J/m² lower, so the work of separation, the film's bare levels and the dipole are that film's. The field that carries the film's band edges to the interface in the joined cell is still fitted with the search's own film. Band edges are those of the unstrained bulk crystals in HSE06, plus any spin–orbit shift, lined up by the atoms' potentials in each slab's middle, and followed to the interface along any field there. The spin–orbit shifts of CaWO₄ are from r²SCAN in VASP.", "check_against_measurements": {"summary": "The valence offsets were compared with published measurements on 103 pairs, whatever face was measured, and the conduction offsets on 40, many of them derived from measured gaps. They were 0.91 and 0.93 eV off (root mean square). Half of the valence offsets were within 0.38 eV, but 19 missed by over 1 eV, and the worst by 3.9 eV. Sorted afterwards, those with a face that is said to be made neutral by a partly filled plane, or with a warning of a field, did no better than predicting no change, and those with a gap of over 6 eV were about 1.2 eV off. The work and the dipole are unchecked. About a fifth of the library was added after this comparison: most of its magnets, ordered alloys and semimetals, every crystal of over 24 atoms, and those with Pr, Nd or a noble gas.", "properties": {"valence offset": {"bar": "missed, with a mean error in a change of 0.92 eV, against a bar of 0.35 and 1.76 for predicting no change", "least_change_taken_as_resolved": "0.95 eV"}, "conduction offset": {"bar": "missed, with a mean error in a change of 0.70 eV, against a bar of 0.35 and 1.42 for predicting no change", "least_change_taken_as_resolved": "0.95 eV"}}}, "known_limit": "Our DFT code often warns that a k-mesh, which is shifted off Γ, lacks the crystal's symmetry. For 107 bulk crystals with that warning, the HSE06 gaps were within 0.1 eV of VASP's. Its effect on the slabs is untested.", "warnings": ["Nothing tests how far the two crystals would react in time, or whether this interface could be grown. Other faces, endings or oxygen contents can give very different values."], "caution": "Some of these results are doubtful; see the notes after them.", "substrate": {"formula": "CaWO4", "space_group": "I4_1/a", "lattice_lengths_A": [5.222, 5.222, 11.258], "face": "(101)", "cells_in_the_ending": 1, "outer_planes_before_relaxing": "CaO, O at 0.5 Å, O at 0.8 Å, W at 1.2 Å", "on_the_relaxed_bare_face": "each element's outermost atom lies at a depth of 0.0 Å for O, 0.4 Å for Ca and 1.2 Å for W", "hse06_gap_eV": 5.58, "r2scan_rvv10_gap_without_spin_orbit_coupling_eV": 4.54, "spin_orbit_coupling_included": true, "bare_ionisation_energy_eV": 7.02, "bare_electron_affinity_eV": 1.44}, "film": {"formula": "SiO2", "space_group": "P4_12_12", "lattice_lengths_A": [4.954, 4.954, 6.855], "face": "(001)", "cells_in_the_ending": 1, "outer_planes_before_relaxing": "O, Si at 1.3 Å, O at 1.7 Å, O at 2.5 Å", "on_the_relaxed_bare_face": "each element's outermost atom lies at a depth of 0.0 Å for O and 1.2 Å for Si", "note": "The lattice lengths are the unstrained crystal's, and the bare levels the strained film's.", "hse06_gap_eV": 7.56, "r2scan_rvv10_gap_without_spin_orbit_coupling_eV": 6.27, "spin_orbit_coupling_included": false, "bare_ionisation_energy_eV": 9.45, "bare_electron_affinity_eV": 1.9}, "fit": "4 cells of SiO₂(001) on 3 of CaWO₄(101), with [110] along [11-1], in 97.2 Å² and 276 atoms; the film is strained by +3.8% and −4.6% in the plane and −0.3% along its normal", "values": {"valence_offset_eV": null, "conduction_offset_eV": null, "work_of_separation_J_per_m2": null, "shortest_distance_across_A": null, "interface_dipole_eV": null, "alignment": null}, "standard_errors": {}, "definitions": {"valence_offset_eV": "The film's valence edge less the substrate's.", "conduction_offset_eV": "The film's conduction edge less the substrate's.", "work_of_separation_J_per_m2": "The energy to part the interface into two relaxed slabs, with the film still strained.", "shortest_distance_across_A": "The shortest distance between an atom of the substrate and one of the film.", "interface_dipole_eV": "How far joining raises the film's levels against the substrate's, from where a common vacuum level puts them."}, "search": ["CaWO₄ ends, before relaxing and in one cell of its face, in CaO, O at 0.5 Å, O at 0.8 Å, W at 1.2 Å", "SiO₂ ends, before relaxing and in one cell of its face, in O, Si at 1.3 Å, O at 1.7 Å, O at 2.5 Å", "SiO₂ is chiral, and the search may have laid it in either hand"], "other_endings": null, "bonding": null, "structure": {"cell_A": [[-2.611, 6.205, 0.0], [-13.054, -6.205, 0.0], [0.0, 0.0, 51.2]], "symbols": "Ca O O O W O O W O O O Ca Ca O O O W O O W O O O Ca Ca O O O W O O W O O O Ca Ca O O O W O O W O O O Ca Ca O O O W O O W O O O Ca Ca O O O W O O W O O O Ca Ca O O O W O O W O O O Ca Ca O O O W O O W O O O Ca Ca O O O W O O W O O O Ca Ca O O O W O O W O O O Ca Ca O O O W O O W O O O Ca Ca O O O W O O W O O O Ca O Si O O Si O O Si O O Si O O Si O O Si O O Si O O Si O O Si O O Si O O Si O O Si O O Si O O Si O O Si O O Si O O Si O O Si O O Si O O Si O O Si O O Si O O Si O O Si O O Si O O Si O O Si O O Si O O Si O O Si O O Si O O Si O O Si O O Si O O Si O O Si O O Si O O Si O O Si O O Si O O Si O O Si O O Si O O Si O", "substrate_atoms": 144, "positions_from_the_learned_potential_A": [[-7.77, 1.13, 7.21], [-3.69, 5.57, 6.79], [-7.18, 3.33, 7.22], [-4.49, 2.44, 7.71], [-5.26, -1.44, 7.98], [-3.87, -0.34, 8.32], [-6.45, 0.96, 9.04], [-5.2, 2.21, 9.31], [-3.5, 4.37, 9.53], [-6.06, 3.6, 10.03], [-9.12, 1.64, 10.4], [-2.61, -0.41, 10.47], [-7.83, 3.28, 11.63], [-6.48, 1.26, 11.71], [-4.4, -0.7, 12.11], [-4.4, 4.72, 12.47], [-5.22, 0.71, 12.84], [-9.18, 1.94, 13.17], [-6.48, 3.13, 13.69], [-5.22, 4.36, 14.02], [-6.04, 0.36, 14.39], [-3.43, -0.42, 14.76], [-3.96, 3.82, 15.18], [-7.83, 1.81, 15.21], [-5.22, -0.74, 16.39], [-6.48, 3.45, 16.42], [-9.63, 1.49, 16.85], [-7.01, 0.71, 17.21], [-5.22, 2.91, 17.58], [-3.96, 4.14, 17.91], [-3.87, -0.88, 18.43], [-7.83, 0.36, 18.76], [-6.04, 2.55, 19.13], [-8.65, 1.77, 19.49], [-1.38, -0.19, 19.95], [-5.24, -2.2, 19.96], [-5.24, 1.47, 21.18], [-3.91, -0.47, 21.13], [-4.45, 3.7, 21.46], [-7.13, 2.72, 21.96], [-2.56, -1.04, 22.18], [-6.73, 0.24, 22.92], [-9.29, 1.37, 23.38], [-7.88, 2.43, 23.55], [-3.41, -1.5, 23.62], [-5.99, -2.27, 24.04], [-6.77, 2.14, 25.06], [-10.95, 0.08, 24.8], [-2.55, 1.13, 7.21], [-11.52, -0.64, 6.79], [-1.96, 3.33, 7.22], [-12.32, -3.77, 7.71], [-2.65, 4.77, 7.98], [-14.32, -0.34, 8.32], [-1.23, 0.96, 9.04], [-13.03, -4.0, 9.31], [-11.34, -1.83, 9.53], [-13.9, -2.6, 10.03], [-3.9, 1.64, 10.4], [-13.06, -0.41, 10.47], [-2.61, 3.28, 11.63], [-1.26, 1.26, 11.71], [-14.85, -0.7, 12.11], [-12.24, -1.48, 12.47], [-13.05, -5.49, 12.84], [-3.96, 1.94, 13.17], [-14.31, -3.07, 13.69], [-13.05, -1.84, 14.02], [-0.82, 0.36, 14.39], [-13.87, -0.42, 14.76], [-11.79, -2.38, 15.18], [-2.61, 1.81, 15.21], [-2.61, 5.46, 16.39], [-14.31, -2.75, 16.42], [-4.4, 1.49, 16.85], [-1.79, 0.71, 17.21], [-13.05, -3.3, 17.58], [-11.79, -2.06, 17.91], [-14.31, -0.88, 18.43], [-2.61, 0.36, 18.76], [-13.87, -3.65, 19.13], [-3.43, 1.77, 19.49], [-11.79, -0.16, 19.9], [-2.6, 3.98, 19.94], [-13.01, -4.78, 21.15], [-14.34, -0.61, 21.23], [-12.28, -2.53, 21.36], [-1.98, 2.68, 21.89], [-13.04, -1.23, 22.3], [-1.32, 0.18, 22.71], [-3.91, 1.41, 23.44], [-2.56, 2.57, 23.57], [-14.03, -1.93, 23.62], [-3.4, 3.96, 24.22], [-1.55, 1.82, 25.01], [-5.05, -0.26, 24.73], [-12.99, 1.13, 7.21], [-6.3, -0.64, 6.79], [-9.79, -2.88, 7.22], [-9.71, 2.44, 7.71], [-10.48, -1.44, 7.98], [-9.09, -0.34, 8.32], [-11.67, 0.96, 9.04], [-10.42, 2.21, 9.31], [-6.11, -1.83, 9.53], [-8.67, -2.6, 10.03], [-11.74, -4.57, 10.4], [-7.84, -0.41, 10.47], [-10.44, -2.92, 11.63], [-11.7, 1.26, 11.71], [-9.63, -0.7, 12.11], [-7.01, -1.48, 12.47], [-10.44, 0.71, 12.84], [-11.79, -4.26, 13.17], [-9.09, -3.07, 13.69], [-7.83, -1.84, 14.02], [-11.26, 0.36, 14.39], [-8.65, -0.42, 14.76], [-6.57, -2.38, 15.18], [-10.44, -4.39, 15.21], [-10.44, -0.74, 16.39], [-9.09, -2.75, 16.42], [-12.24, -4.71, 16.85], [-12.24, 0.71, 17.21], [-7.83, -3.3, 17.58], [-6.57, -2.06, 17.91], [-9.09, -0.88, 18.43], [-13.05, 0.36, 18.76], [-8.65, -3.65, 19.13], [-11.26, -4.43, 19.49], [-6.59, -0.15, 19.94], [-10.41, -2.2, 19.95], [-10.5, 1.47, 21.18], [-9.13, -0.5, 21.23], [-7.05, -2.45, 21.5], [-9.69, -3.41, 21.88], [-7.86, -1.1, 22.35], [-11.98, 0.16, 22.69], [-11.84, -4.69, 23.3], [-10.48, -3.51, 23.51], [-8.74, -1.7, 23.73], [-11.38, -2.04, 23.97], [-9.44, -4.07, 24.82], [-15.46, -0.1, 24.55], [-8.37, 0.43, 44.41], [-9.29, 1.21, 43.5], [-11.2, -1.88, 43.15], [-10.4, 0.56, 42.52], [-10.57, -0.96, 41.98], [-9.13, -1.53, 41.53], [-11.5, -0.99, 40.66], [-8.43, -2.15, 40.22], [-7.3, 1.19, 39.76], [-8.36, -1.1, 39.0], [-8.01, 0.41, 38.54], [-9.41, 1.09, 38.13], [-7.07, 0.46, 37.23], [-10.12, 1.67, 36.8], [-11.27, -1.67, 36.33], [-10.19, 0.62, 35.59], [-10.54, -0.89, 35.12], [-9.14, -1.58, 34.71], [-11.48, -0.94, 33.81], [-8.43, -2.15, 33.39], [-7.28, 1.19, 32.92], [-8.36, -1.1, 32.17], [-8.01, 0.41, 31.71], [-9.36, 1.15, 31.21], [-7.03, 0.42, 30.38], [-10.18, 1.63, 29.9], [-11.36, -1.7, 29.66], [-10.25, 0.49, 28.76], [-10.67, -1.02, 28.4], [-9.3, -1.84, 28.01], [-11.6, -1.11, 27.09], [-8.39, -1.29, 26.81], [-8.89, -0.14, 25.95], [-1.84, 3.54, 44.41], [-2.76, 4.31, 43.5], [-4.67, 1.22, 43.15], [-3.87, 3.66, 42.52], [-4.05, 2.15, 41.98], [-2.6, 1.58, 41.53], [-4.97, 2.11, 40.66], [-1.9, 0.95, 40.22], [-13.83, -1.91, 39.76], [-1.84, 2.0, 39.0], [-1.48, 3.51, 38.54], [-2.88, 4.2, 38.13], [-13.6, -2.65, 37.23], [-3.6, 4.77, 36.8], [-4.74, 1.43, 36.33], [-3.66, 3.72, 35.59], [-4.02, 2.21, 35.12], [-2.62, 1.53, 34.71], [-4.95, 2.17, 33.81], [-1.9, 0.95, 33.39], [-13.8, -1.92, 32.92], [-1.84, 2.0, 32.17], [-1.48, 3.51, 31.71], [-2.83, 4.28, 31.28], [-13.64, -2.77, 30.37], [-3.63, 4.78, 29.96], [-4.72, 1.32, 29.22], [-3.6, 3.69, 28.78], [-4.03, 2.28, 28.11], [-2.64, 1.71, 27.47], [-5.03, 2.48, 26.86], [-1.32, 2.08, 26.61], [-13.81, -2.65, 26.87], [-3.8, -1.12, 44.41], [-4.72, -0.34, 43.5], [-9.24, 2.77, 43.15], [-5.83, -0.99, 42.52], [-6.01, -2.51, 41.98], [-7.17, 3.13, 41.53], [-6.93, -2.54, 40.66], [-6.47, 2.5, 40.22], [-2.73, -0.36, 39.76], [-6.41, 3.56, 39.0], [-3.44, -1.14, 38.54], [-4.84, -0.46, 38.13], [-2.5, -1.09, 37.23], [-5.55, 0.12, 36.8], [-9.31, 2.98, 36.33], [-5.62, -0.94, 35.59], [-5.97, -2.44, 35.12], [-7.19, 3.08, 34.71], [-6.91, -2.49, 33.81], [-6.47, 2.5, 33.39], [-2.71, -0.37, 32.92], [-6.41, 3.56, 32.17], [-3.44, -1.14, 31.71], [-4.77, -0.32, 31.32], [-2.56, -1.2, 30.37], [-5.5, 0.09, 29.94], [-6.93, -3.26, 29.24], [-5.46, -1.15, 28.91], [-6.01, -2.47, 28.18], [-7.54, 2.7, 27.59], [-6.93, -1.89, 26.91], [-6.46, 3.13, 26.4], [-4.0, -1.52, 26.21], [-10.32, -4.22, 44.41], [-11.25, -3.45, 43.5], [-2.71, 5.87, 43.15], [-12.35, -4.09, 42.52], [-12.53, -5.61, 41.98], [-13.7, 0.02, 41.53], [-0.4, 0.56, 40.66], [-13.0, -0.6, 40.22], [-9.26, -3.46, 39.76], [-12.93, 0.45, 39.0], [-9.97, -4.25, 38.54], [-11.37, -3.56, 38.13], [-9.03, -4.2, 37.23], [-12.08, -2.98, 36.8], [-2.79, 6.09, 36.33], [-12.14, -4.04, 35.59], [-12.5, -5.54, 35.12], [-13.71, -0.03, 34.71], [-0.38, 0.62, 33.81], [-13.0, -0.6, 33.39], [-9.24, -3.47, 32.92], [-12.93, 0.45, 32.17], [-9.97, -4.25, 31.71], [-11.39, -3.55, 31.43], [-9.08, -4.23, 30.37], [-12.09, -3.07, 30.08], [-0.45, -0.01, 29.45], [-11.95, -4.16, 28.9], [-12.48, -5.58, 28.38], [-13.89, -0.41, 28.16], [-13.26, -5.28, 26.96], [-13.24, -1.12, 26.84], [-13.47, -0.26, 25.56]], "relaxed_positions_A": [[-7.77, 1.13, 7.21], [-3.69, 5.57, 6.79], [-7.18, 3.33, 7.22], [-4.49, 2.44, 7.71], [-5.26, -1.44, 7.98], [-3.87, -0.34, 8.32], [-6.45, 0.96, 9.04], [-5.2, 2.21, 9.31], [-3.5, 4.37, 9.53], [-6.06, 3.6, 10.03], [-9.12, 1.64, 10.4], [-2.61, -0.41, 10.47], [-7.83, 3.28, 11.63], [-6.48, 1.26, 11.71], [-4.4, -0.7, 12.11], [-4.4, 4.72, 12.47], [-5.22, 0.71, 12.84], [-9.18, 1.94, 13.17], [-6.48, 3.13, 13.69], [-5.22, 4.36, 14.02], [-6.04, 0.36, 14.39], [-3.43, -0.42, 14.76], [-3.96, 3.82, 15.18], [-7.83, 1.81, 15.21], [-5.22, -0.74, 16.39], [-6.48, 3.45, 16.42], [-9.63, 1.49, 16.85], [-7.01, 0.71, 17.21], [-5.22, 2.91, 17.58], [-3.96, 4.14, 17.91], [-3.87, -0.88, 18.43], [-7.83, 0.36, 18.76], [-6.04, 2.55, 19.13], [-8.65, 1.77, 19.49], [-1.38, -0.19, 19.96], [-5.24, -2.2, 19.95], [-5.24, 1.47, 21.14], [-3.91, -0.47, 21.12], [-4.44, 3.71, 21.46], [-7.11, 2.72, 21.95], [-2.55, -1.02, 22.17], [-6.71, 0.24, 22.91], [-9.27, 1.36, 23.37], [-7.86, 2.42, 23.54], [-3.4, -1.5, 23.61], [-5.98, -2.29, 24.05], [-6.75, 2.13, 25.06], [-10.92, 0.1, 24.77], [-2.55, 1.13, 7.21], [-11.52, -0.64, 6.79], [-1.96, 3.33, 7.22], [-12.32, -3.77, 7.71], [-2.65, 4.77, 7.98], [-14.32, -0.34, 8.32], [-1.23, 0.96, 9.04], [-13.03, -4.0, 9.31], [-11.34, -1.83, 9.53], [-13.9, -2.6, 10.03], [-3.9, 1.64, 10.4], [-13.06, -0.41, 10.47], [-2.61, 3.28, 11.63], [-1.26, 1.26, 11.71], [-14.85, -0.7, 12.11], [-12.24, -1.48, 12.47], [-13.05, -5.49, 12.84], [-3.96, 1.94, 13.17], [-14.31, -3.07, 13.69], [-13.05, -1.84, 14.02], [-0.82, 0.36, 14.39], [-13.87, -0.42, 14.76], [-11.79, -2.38, 15.18], [-2.61, 1.81, 15.21], [-2.61, 5.46, 16.39], [-14.31, -2.75, 16.42], [-4.4, 1.49, 16.85], [-1.79, 0.71, 17.21], [-13.05, -3.3, 17.58], [-11.79, -2.06, 17.91], [-14.31, -0.88, 18.43], [-2.61, 0.36, 18.76], [-13.87, -3.65, 19.13], [-3.43, 1.77, 19.49], [-11.8, -0.17, 19.92], [-2.6, 3.99, 19.92], [-13.01, -4.77, 21.12], [-14.35, -0.61, 21.23], [-12.26, -2.54, 21.37], [-1.95, 2.7, 21.86], [-13.04, -1.24, 22.3], [-1.33, 0.21, 22.7], [-3.89, 1.4, 23.4], [-2.54, 2.57, 23.53], [-14.01, -1.94, 23.63], [-3.4, 3.95, 24.18], [-1.55, 1.82, 25.0], [-5.04, -0.26, 24.68], [-12.99, 1.13, 7.21], [-6.3, -0.64, 6.79], [-9.79, -2.88, 7.22], [-9.71, 2.44, 7.71], [-10.48, -1.44, 7.98], [-9.09, -0.34, 8.32], [-11.67, 0.96, 9.04], [-10.42, 2.21, 9.31], [-6.11, -1.83, 9.53], [-8.67, -2.6, 10.03], [-11.74, -4.57, 10.4], [-7.84, -0.41, 10.47], [-10.44, -2.92, 11.63], [-11.7, 1.26, 11.71], [-9.63, -0.7, 12.11], [-7.01, -1.48, 12.47], [-10.44, 0.71, 12.84], [-11.79, -4.26, 13.17], [-9.09, -3.07, 13.69], [-7.83, -1.84, 14.02], [-11.26, 0.36, 14.39], [-8.65, -0.42, 14.76], [-6.57, -2.38, 15.18], [-10.44, -4.39, 15.21], [-10.44, -0.74, 16.39], [-9.09, -2.75, 16.42], [-12.24, -4.71, 16.85], [-12.24, 0.71, 17.21], [-7.83, -3.3, 17.58], [-6.57, -2.06, 17.91], [-9.09, -0.88, 18.43], [-13.05, 0.36, 18.76], [-8.65, -3.65, 19.13], [-11.26, -4.43, 19.49], [-6.59, -0.16, 19.95], [-10.41, -2.2, 19.94], [-10.5, 1.46, 21.16], [-9.13, -0.51, 21.23], [-7.04, -2.45, 21.51], [-9.67, -3.4, 21.89], [-7.85, -1.09, 22.34], [-11.98, 0.15, 22.69], [-11.83, -4.69, 23.3], [-10.47, -3.52, 23.5], [-8.7, -1.68, 23.75], [-11.35, -2.04, 24.0], [-9.43, -4.08, 24.82], [-15.48, -0.11, 24.52], [-8.37, 0.44, 44.38], [-9.29, 1.22, 43.47], [-11.2, -1.88, 43.12], [-10.4, 0.57, 42.49], [-10.57, -0.95, 41.95], [-9.13, -1.52, 41.51], [-11.5, -0.99, 40.63], [-8.43, -2.14, 40.19], [-7.3, 1.2, 39.73], [-8.36, -1.09, 38.97], [-8.01, 0.41, 38.51], [-9.41, 1.1, 38.1], [-7.07, 0.46, 37.2], [-10.12, 1.68, 36.78], [-11.27, -1.66, 36.31], [-10.19, 0.62, 35.56], [-10.54, -0.88, 35.1], [-9.14, -1.57, 34.69], [-11.48, -0.93, 33.78], [-8.43, -2.14, 33.36], [-7.28, 1.19, 32.89], [-8.36, -1.09, 32.14], [-8.01, 0.41, 31.68], [-9.37, 1.16, 31.2], [-7.03, 0.43, 30.36], [-10.18, 1.64, 29.88], [-11.36, -1.68, 29.64], [-10.23, 0.49, 28.75], [-10.66, -1.02, 28.37], [-9.31, -1.86, 27.97], [-11.62, -1.1, 27.07], [-8.39, -1.29, 26.79], [-8.89, -0.1, 25.98], [-1.84, 3.54, 44.38], [-2.76, 4.32, 43.47], [-4.67, 1.23, 43.12], [-3.87, 3.67, 42.49], [-4.05, 2.15, 41.95], [-2.6, 1.58, 41.51], [-4.97, 2.12, 40.63], [-1.9, 0.96, 40.19], [-13.83, -1.9, 39.73], [-1.84, 2.01, 38.97], [-1.48, 3.52, 38.51], [-2.88, 4.2, 38.1], [-13.6, -2.64, 37.2], [-3.6, 4.78, 36.78], [-4.74, 1.44, 36.31], [-3.66, 3.73, 35.56], [-4.02, 2.22, 35.1], [-2.62, 1.53, 34.69], [-4.95, 2.17, 33.78], [-1.9, 0.96, 33.36], [-13.81, -1.91, 32.89], [-1.84, 2.01, 32.14], [-1.48, 3.52, 31.68], [-2.84, 4.29, 31.27], [-13.64, -2.76, 30.34], [-3.63, 4.79, 29.95], [-4.71, 1.34, 29.21], [-3.57, 3.7, 28.77], [-4.02, 2.3, 28.1], [-2.64, 1.72, 27.46], [-5.02, 2.53, 26.87], [-1.32, 2.08, 26.6], [-13.8, -2.65, 26.86], [-3.8, -1.11, 44.38], [-4.72, -0.34, 43.47], [-9.24, 2.78, 43.12], [-5.83, -0.98, 42.49], [-6.01, -2.5, 41.95], [-7.17, 3.13, 41.51], [-6.93, -2.54, 40.63], [-6.47, 2.51, 40.19], [-2.73, -0.35, 39.73], [-6.41, 3.56, 38.97], [-3.44, -1.14, 38.51], [-4.84, -0.45, 38.1], [-2.51, -1.09, 37.2], [-5.55, 0.13, 36.78], [-9.31, 2.99, 36.31], [-5.62, -0.93, 35.56], [-5.97, -2.43, 35.1], [-7.19, 3.08, 34.69], [-6.91, -2.48, 33.78], [-6.47, 2.51, 33.36], [-2.71, -0.36, 32.89], [-6.41, 3.56, 32.14], [-3.44, -1.14, 31.68], [-4.78, -0.32, 31.3], [-2.55, -1.18, 30.35], [-5.5, 0.1, 29.91], [-6.92, -3.25, 29.23], [-5.47, -1.14, 28.88], [-6.01, -2.47, 28.15], [-7.54, 2.7, 27.58], [-6.94, -1.91, 26.89], [-6.46, 3.14, 26.38], [-4.02, -1.52, 26.2], [-10.32, -4.21, 44.38], [-11.25, -3.44, 43.47], [-2.71, 5.88, 43.12], [-12.35, -4.09, 42.49], [-12.53, -5.6, 41.95], [-13.7, 0.03, 41.51], [-0.4, 0.57, 40.63], [-13.0, -0.59, 40.19], [-9.26, -3.45, 39.73], [-12.93, 0.46, 38.97], [-9.97, -4.24, 38.51], [-11.37, -3.55, 38.1], [-9.03, -4.19, 37.2], [-12.08, -2.98, 36.78], [-2.79, 6.09, 36.31], [-12.15, -4.03, 35.56], [-12.5, -5.54, 35.1], [-13.71, -0.02, 34.69], [-0.38, 0.62, 33.78], [-13.0, -0.59, 33.36], [-9.24, -3.46, 32.89], [-12.93, 0.46, 32.14], [-9.97, -4.24, 31.68], [-11.39, -3.54, 31.42], [-9.08, -4.22, 30.34], [-12.09, -3.05, 30.05], [-0.44, 0.02, 29.46], [-11.92, -4.15, 28.89], [-12.47, -5.57, 28.37], [-13.89, -0.42, 28.16], [-13.27, -5.28, 26.96], [-13.25, -1.11, 26.82], [-13.5, -0.24, 25.55]], "largest_force_eV_per_A": 0.064}, "notes_on_the_results": {"warnings": ["The joined cell has rearranged, moving an atom of O in SiO₂ by 2.5 Å, and another search could end elsewhere.", "Alone, the slab of SiO₂ has rearranged, moving an atom of O by 2.6 Å. Its bare levels are that slab's, and the work is measured against it.", "The joined cell is the search's own, and wasn't started again from the lower bare film, so it may not be the lowest. A lower one would have a higher work, and could have another line-up and dipole.", "The comparison with measurements had each search's own bare slabs and joined cell, so it doesn't test a work that is found this way."], "why_null": "Values of valence_offset_eV, conduction_offset_eV, work_of_separation_J_per_m2, shortest_distance_across_A, interface_dipole_eV, alignment, other_endings and bonding that aren't known to be sound are left out."}, "run_times": ["structure search with the learned potential PET-MAD and D3 (276 atoms): 1,294 s on 16 vCPUs (AMD EPYC).", "r²SCAN+rVV10 potentials and edges of a bulk crystal in our DFT code, 2 runs (12 atoms): 4 to 8 s each on 16 vCPUs (AMD EPYC, Intel Xeon).", "HSE06 band edges of a bulk crystal in our DFT code, 2 runs (12 atoms): 8 to 14 s each on 16 vCPUs (AMD EPYC).", "r²SCAN+rVV10 relaxation of a slab in our DFT code, 5 runs (132 to 276 atoms): 328 to 1,976 s each on 16 vCPUs (AMD EPYC, Intel Xeon).", "r²SCAN+rVV10 single point of a slab in our DFT code, 5 runs (132 to 276 atoms): 85 to 370 s each on 16 vCPUs (AMD EPYC, Intel Xeon).", "r²SCAN+rVV10 relaxation of the film that starts from the table's slab in our DFT code (132 atoms): 698 s on 16 vCPUs (Intel Xeon).", "r²SCAN+rVV10 single point of the film that starts from the table's slab in our DFT code (132 atoms): 179 s on 16 vCPUs (Intel Xeon).", "HSE06 band edges of CaWO₄, at listed points and over the zone, in our DFT code (12 atoms): 21 s on 16 vCPUs (AMD EPYC).", "HSE06 band edges of SiO₂, at listed points and over the zone, in our DFT code (12 atoms): 13 s on 16 vCPUs (AMD EPYC)."]}